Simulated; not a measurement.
{"series": "The 180° wall on (21-30), an IDB* with a kink every 2½ cells, whose step moves those kinks, in bulk GaP that is strained across its polar axis", "what_changes": "the biaxial strain", "about": "These values are gathered from the members' own records, and the series may have further members that aren't given here. A pair of members is compared in the methods that have both. The methods disagree on it if two put it in opposite orders, each by more than any stated margin, and it's otherwise too close to tell if one is within that margin. Signs are counted likewise. A percentage is null where the mean size is within the margin. Agreement between methods doesn't show that they're right.", "quantities": [{"quantity": "the wall's energy, in mJ/m²", "methods_and_checks": ["Plane-wave PAW DFT at 0 K in the DFT code. r²SCAN+rVV10, r²SCAN and PBEsol each have their own structures, and the LDA and HSE06 are single points on the first's, scaled to their own lattices. No directly measured wall energy was found to check these against."], "members": [{"member": "0%", "r²SCAN+rVV10": 306.8, "r²SCAN": 286.5, "PBEsol": 272.3, "LDA": 295.8, "HSE06": 274.0}, {"member": "+3%", "note": "In PBEsol: On the shifted k-mesh the wall's energy differs by +7 mJ/m² (3%).", "r²SCAN+rVV10": 243.2, "r²SCAN": 226.4, "PBEsol": 213.3, "LDA": 232.5, "HSE06": 216.4}], "agreement": {"margin": 2.0, "all methods": {"on_each_member's_sign": {"agree": 2, "disagree": 0}, "on_each_pair's_order": {"agree": 1, "disagree": 0}}, "r²SCAN against r²SCAN+rVV10": {"on_each_member's_sign": {"agree": 2, "disagree": 0}, "on_each_pair's_order": {"agree": 1, "disagree": 0}, "mean_difference": -18.5, "mean_absolute_difference_as_percent_of_the_mean_size": 6.7, "mean_absolute_difference_in_changes_between_members_as_percent_of_their_mean_size": 5.5}, "PBEsol against r²SCAN+rVV10": {"on_each_member's_sign": {"agree": 2, "disagree": 0}, "on_each_pair's_order": {"agree": 1, "disagree": 0}, "mean_difference": -32.2, "mean_absolute_difference_as_percent_of_the_mean_size": 11.7, "mean_absolute_difference_in_changes_between_members_as_percent_of_their_mean_size": 7.2}, "LDA against r²SCAN+rVV10": {"on_each_member's_sign": {"agree": 2, "disagree": 0}, "on_each_pair's_order": {"agree": 1, "disagree": 0}, "mean_difference": -10.8, "mean_absolute_difference_as_percent_of_the_mean_size": 3.9, "mean_absolute_difference_in_changes_between_members_as_percent_of_their_mean_size": 0.5}, "HSE06 against r²SCAN+rVV10": {"on_each_member's_sign": {"agree": 2, "disagree": 0}, "on_each_pair's_order": {"agree": 1, "disagree": 0}, "mean_difference": -29.8, "mean_absolute_difference_as_percent_of_the_mean_size": 10.8, "mean_absolute_difference_in_changes_between_members_as_percent_of_their_mean_size": 9.4}}}, {"quantity": "the barrier to one step of the whole wall, in mJ/m²", "methods_and_checks": ["Plane-wave PAW DFT at 0 K in the DFT code. r²SCAN+rVV10, r²SCAN and PBEsol each have their own structures, and the LDA and HSE06 are single points on the first's, scaled to their own lattices. These barriers are for a periodic cell, and none has been checked against a measurement. In AlN eight defects' effects on one changed by 100% of their mean size, on average, in a cell of twice the area."], "members": [{"member": "0%", "r²SCAN+rVV10": 196.0, "r²SCAN": 196.0, "PBEsol": 186.7, "LDA": 195.2, "HSE06": 195.0}, {"member": "+3%", "note": "In PBEsol: On the shifted k-mesh the wall's energy differs by +7 mJ/m² (3%).", "r²SCAN+rVV10": 171.9, "r²SCAN": 172.5, "PBEsol": 160.6, "LDA": 167.7, "HSE06": 171.0}], "agreement": {"margin": 2.0, "all methods": {"on_each_member's_sign": {"agree": 2, "disagree": 0}, "on_each_pair's_order": {"agree": 1, "disagree": 0}}, "r²SCAN against r²SCAN+rVV10": {"on_each_member's_sign": {"agree": 2, "disagree": 0}, "on_each_pair's_order": {"agree": 1, "disagree": 0}, "mean_difference": 0.3, "mean_absolute_difference_as_percent_of_the_mean_size": 0.2, "mean_absolute_difference_in_changes_between_members_as_percent_of_their_mean_size": 2.5}, "PBEsol against r²SCAN+rVV10": {"on_each_member's_sign": {"agree": 2, "disagree": 0}, "on_each_pair's_order": {"agree": 1, "disagree": 0}, "mean_difference": -10.3, "mean_absolute_difference_as_percent_of_the_mean_size": 5.6, "mean_absolute_difference_in_changes_between_members_as_percent_of_their_mean_size": 8.3}, "LDA against r²SCAN+rVV10": {"on_each_member's_sign": {"agree": 2, "disagree": 0}, "on_each_pair's_order": {"agree": 1, "disagree": 0}, "mean_difference": -2.5, "mean_absolute_difference_as_percent_of_the_mean_size": 1.4, "mean_absolute_difference_in_changes_between_members_as_percent_of_their_mean_size": 14.1}, "HSE06 against r²SCAN+rVV10": {"on_each_member's_sign": {"agree": 2, "disagree": 0}, "on_each_pair's_order": {"agree": 1, "disagree": 0}, "mean_difference": -0.95, "mean_absolute_difference_as_percent_of_the_mean_size": 0.5, "mean_absolute_difference_in_changes_between_members_as_percent_of_their_mean_size": 0.4}}}]}